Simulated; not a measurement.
{"material": "Fm-3m Na₂Te(111) on P6₃mc CdSe(0001)A", "family": "junctions of semiconductors and insulators", "design": {"substrate": "CdSe", "film": "Na2Te", "fit": 1}, "method": "One abrupt interface between two stoichiometric slabs in vacuum, at 0 K, with the film strained to the substrate. Indices are on the axes of each space group's standard setting. Each crystal was relaxed beforehand in r²SCAN+rVV10 in VASP. The learned potential PET-MAD ranked its faces and endings, and with D3 chose the arrangement, and but for magnetic metals and some other magnets set the film's thinning and inner displacements and each slab's far face, which DFT holds as they are. r²SCAN+rVV10 in our DFT code (PAW, 480 eV, dipole correction) relaxed up to 6 Å on each side of the interface, and the same atoms of each slab alone, for up to three pairs of endings. The values are those of the pair with the highest work of separation less the cost of its two cuts, which is the potential's less what the bare slabs gain in DFT. Band edges are those of the unstrained bulk crystals in HSE06, plus any spin–orbit shift from r²SCAN in VASP, lined up by the atoms' potentials in each slab's middle, and followed to the interface along any field there.", "check_against_measurements": {"summary": "The valence offsets were compared with published measurements on 103 pairs, whatever face was measured, and the conduction offsets on 40, many of them derived from measured gaps. They were 0.91 and 0.93 eV off (root mean square). Half of the valence offsets were within 0.38 eV, but 19 missed by over 1 eV, and the worst by 3.9 eV. Sorted afterwards, those with a face that is said to be made neutral by a partly filled plane, or with a warning of a field, did no better than predicting no change, and those with a gap of over 6 eV were about 1.2 eV off. The work and the dipole are unchecked. About a fifth of the library was added after this comparison: most of its magnets, ordered alloys and semimetals, every crystal of over 24 atoms, and those with Pr, Nd or a noble gas.", "properties": {"valence offset": {"bar": "missed, with a mean error in a change of 0.92 eV, against a bar of 0.35 and 1.76 for predicting no change", "least_change_taken_as_resolved": "0.95 eV"}, "conduction offset": {"bar": "missed, with a mean error in a change of 0.70 eV, against a bar of 0.35 and 1.42 for predicting no change", "least_change_taken_as_resolved": "0.95 eV"}}}, "known_limit": "Our DFT code often warns that a k-mesh, which is shifted off Γ, lacks the crystal's symmetry. For 107 bulk crystals with that warning, the HSE06 gaps were within 0.1 eV of VASP's. Its effect on the slabs is untested.", "warnings": ["Nothing tests how far the two crystals would react in time, or whether this interface could be grown. Other faces, endings or oxygen contents can give very different values."], "caution": "Some of these results are doubtful; see the notes after them.", "substrate": {"formula": "CdSe", "space_group": "P6_3mc", "lattice_lengths_A": [4.328, 4.328, 7.049], "face": "(0001)A", "cells_in_the_ending": 4, "outer_planes_before_relaxing": "Cd₃, Se₄ at 0.9 Å", "on_the_relaxed_bare_face": "each element's outermost atom lies at a depth of 0.0 Å for Se and 0.0 Å for Cd", "hse06_gap_eV": 1.46, "r2scan_rvv10_gap_without_spin_orbit_coupling_eV": 1.08, "spin_orbit_coupling_included": true, "bare_ionisation_energy_eV": 5.75, "bare_electron_affinity_eV": 4.29}, "film": {"formula": "Na2Te", "space_group": "Fm-3m", "lattice_lengths_A": [7.223, 7.223, 7.223], "face": "(111)", "cells_in_the_ending": 1, "outer_planes_before_relaxing": "Na, Te at 1.0 Å, Na at 2.1 Å", "on_the_relaxed_bare_face": "each element's outermost atom lies at a depth of 0.0 Å for Na and 0.9 Å for Te", "note": "The lattice lengths are the unstrained crystal's, and the bare levels the strained film's.", "hse06_gap_eV": 2.72, "r2scan_rvv10_gap_without_spin_orbit_coupling_eV": 2.66, "spin_orbit_coupling_included": true, "bare_ionisation_energy_eV": 4.17, "bare_electron_affinity_eV": 1.45}, "fit": "3 cells of Na₂Te(111) on 4 of CdSe(0001)A, with [11-2] along [11-20], in 64.9 Å² and 101 atoms; the film is strained by −2.1% and −2.1% in the plane and +1.5% along its normal", "values": {"valence_offset_eV": -0.24, "conduction_offset_eV": 1.02, "work_of_separation_J_per_m2": 0.54, "shortest_distance_across_A": 2.85, "interface_dipole_eV": -1.82, "alignment": "straddling (type I), with the lower conduction edge in CdSe and the higher valence edge in CdSe"}, "standard_errors": {}, "definitions": {"valence_offset_eV": "The film's valence edge less the substrate's.", "conduction_offset_eV": "The film's conduction edge less the substrate's.", "work_of_separation_J_per_m2": "The energy to part the interface into two relaxed slabs, with the film still strained.", "shortest_distance_across_A": "The shortest distance between an atom of the substrate and one of the film.", "interface_dipole_eV": "How far joining raises the film's levels against the substrate's, from where a common vacuum level puts them."}, "search": ["the learned potential PET-MAD, with D3's dispersion, relaxed 32 placings of 2 pairs of endings, and has a work of separation of 0.61 J/m² for this one", "CdSe(0001)A is made neutral by a partly filled outer plane, and ends, before relaxing and in 4 cells of its face, in Cd₃, Se₄ at 0.9 Å", "Na₂Te ends, before relaxing and in one cell of its face, in Na, Te at 1.0 Å, Na at 2.1 Å"], "other_endings": ["in the same DFT with CdSe ending in Se, Cd₄ at 2.7 Å, which ranks 0.67 J/m² behind: valence offset +1.51 eV, conduction offset +2.77 eV, dipole −0.52 eV and work of separation 0.16 J/m², with a bare ionisation energy of 6.20 eV for CdSe and Na–Se nearest across (its joined cell's furthest atom, of Se, moved 2.21 Å; less sure, for charge in r²SCAN's own bands, a rearranged joined cell and a rearranged bare slab)"], "bonding": "shortest distance across 2.85 Å (Na–Se, the film's atom first); contacts within 1.17 times their covalent radii and 0.7 Å of both atoms' shortest: Na–Se 6.2 per nm² at 2.85–2.96 Å, Te–Cd 4.6 per nm² at 3.04–3.06 Å, Na–Cd 9.2 per nm² at 3.16–3.38 Å", "structure": {"cell_A": [[8.657, 0.0, 0.0], [-4.328, 7.497, 0.0], [0.0, 0.0, 57.6]], "symbols": "Cd Se Se Se Se Cd Cd Cd Cd Se Se Se Se Cd Cd Cd Cd Se Se Se Se Cd Cd Cd Cd Se Se Se Se Cd Cd Cd Cd Se Se Se Se Cd Cd Cd Cd Se Se Se Se Cd Cd Cd Cd Se Se Se Se Cd Cd Cd Na Te Na Na Te Na Na Te Na Na Te Na Na Te Na Na Te Na Na Te Na Na Te Na Na Te Na Na Te Na Na Te Na Na Te Na Na Te Na Na Te Na Na Te Na", "substrate_atoms": 56, "positions_from_the_learned_potential_A": [[6.49, 3.73, 7.07], [6.5, 1.34, 8.1], [4.42, 4.94, 8.11], [2.17, 1.25, 7.87], [-0.09, 4.95, 8.09], [2.17, 6.24, 8.77], [4.15, 2.38, 9.07], [-2.16, 6.46, 9.07], [0.19, 2.4, 9.07], [2.16, 6.25, 11.49], [4.32, 2.49, 11.69], [-2.16, 6.26, 11.69], [0.01, 2.49, 11.69], [6.49, 1.25, 12.5], [4.33, 5.0, 12.5], [2.16, 1.25, 12.5], [0.0, 5.0, 12.5], [6.49, 1.25, 15.15], [4.33, 5.0, 15.15], [2.16, 1.25, 15.15], [0.0, 5.0, 15.15], [2.16, 6.25, 16.02], [4.33, 2.5, 16.02], [-2.16, 6.25, 16.02], [0.0, 2.5, 16.02], [2.16, 6.25, 18.67], [4.33, 2.5, 18.67], [-2.16, 6.25, 18.67], [0.0, 2.5, 18.67], [6.49, 1.25, 19.54], [4.33, 5.0, 19.54], [2.16, 1.25, 19.54], [0.0, 5.0, 19.54], [6.49, 1.25, 22.2], [4.33, 5.0, 22.2], [2.16, 1.25, 22.2], [0.0, 5.0, 22.2], [2.16, 6.25, 23.07], [4.33, 2.5, 23.07], [-2.16, 6.25, 23.07], [0.0, 2.5, 23.07], [2.16, 6.23, 25.72], [4.44, 2.36, 25.72], [-2.33, 6.2, 25.72], [0.04, 2.64, 25.72], [6.68, 1.2, 26.64], [4.21, 4.83, 26.63], [2.16, 1.24, 26.39], [-0.08, 5.16, 26.64], [6.99, 1.15, 29.26], [3.99, 4.58, 29.25], [2.15, 1.22, 29.1], [-0.18, 5.45, 29.26], [4.6, 2.02, 29.77], [-2.7, 6.18, 29.77], [0.25, 2.95, 29.78], [2.16, 6.19, 50.53], [3.6, 3.69, 49.59], [5.04, 6.19, 48.45], [3.59, 3.69, 46.41], [5.04, 6.19, 45.32], [2.15, 6.19, 44.24], [5.04, 6.19, 42.18], [2.15, 6.19, 41.09], [3.59, 3.69, 40.01], [2.15, 6.19, 37.94], [3.59, 3.69, 36.86], [5.06, 6.2, 35.82], [3.57, 3.8, 33.72], [-3.55, 6.21, 32.71], [2.16, 6.23, 30.89], [2.16, 1.2, 50.53], [-0.73, 6.19, 49.59], [5.04, 1.2, 48.45], [-0.74, 6.19, 46.41], [5.04, 1.19, 45.32], [2.15, 1.19, 44.24], [5.04, 1.19, 42.18], [2.15, 1.19, 41.09], [-0.73, 6.19, 40.01], [2.15, 1.19, 37.94], [-0.73, 6.19, 36.86], [5.01, 1.22, 35.81], [-0.63, 6.18, 33.72], [5.0, 1.25, 32.7], [2.15, 1.2, 31.95], [6.48, 3.69, 50.53], [7.93, 1.2, 49.59], [0.72, 3.7, 48.45], [7.92, 1.19, 46.41], [0.71, 3.69, 45.32], [6.48, 3.69, 44.24], [0.71, 3.69, 42.18], [6.48, 3.69, 41.09], [7.92, 1.19, 40.01], [6.48, 3.69, 37.94], [7.92, 1.19, 36.86], [0.7, 3.67, 35.81], [7.86, 1.13, 33.72], [0.69, 3.64, 32.71], [6.48, 3.7, 31.66]], "relaxed_positions_A": [[6.49, 3.73, 7.07], [6.5, 1.34, 8.1], [4.42, 4.94, 8.11], [2.17, 1.25, 7.87], [-0.09, 4.95, 8.09], [2.17, 6.24, 8.77], [4.15, 2.38, 9.07], [-2.16, 6.46, 9.07], [0.19, 2.4, 9.07], [2.16, 6.25, 11.49], [4.32, 2.49, 11.69], [-2.16, 6.26, 11.69], [0.01, 2.49, 11.69], [6.49, 1.25, 12.5], [4.33, 5.0, 12.5], [2.16, 1.25, 12.5], [0.0, 5.0, 12.5], [6.49, 1.25, 15.15], [4.33, 5.0, 15.15], [2.16, 1.25, 15.15], [0.0, 5.0, 15.15], [2.16, 6.25, 16.02], [4.33, 2.5, 16.02], [-2.16, 6.25, 16.02], [0.0, 2.5, 16.02], [2.16, 6.25, 18.67], [4.33, 2.5, 18.67], [-2.16, 6.25, 18.67], [0.0, 2.5, 18.67], [6.49, 1.25, 19.54], [4.33, 5.0, 19.54], [2.16, 1.25, 19.54], [0.0, 5.0, 19.54], [6.49, 1.25, 22.2], [4.33, 5.0, 22.2], [2.16, 1.25, 22.2], [0.0, 5.0, 22.2], [2.16, 6.25, 23.07], [4.33, 2.5, 23.07], [-2.16, 6.25, 23.07], [0.0, 2.5, 23.07], [2.16, 6.23, 25.72], [4.44, 2.36, 25.72], [-2.33, 6.2, 25.72], [0.04, 2.64, 25.72], [6.68, 1.2, 26.64], [4.21, 4.83, 26.63], [2.16, 1.24, 26.39], [-0.08, 5.16, 26.64], [6.99, 1.15, 29.26], [3.99, 4.58, 29.25], [2.15, 1.22, 29.1], [-0.18, 5.45, 29.26], [4.6, 2.02, 29.77], [-2.7, 6.18, 29.77], [0.25, 2.95, 29.78], [2.16, 6.19, 50.53], [3.6, 3.69, 49.59], [5.04, 6.19, 48.45], [3.59, 3.69, 46.41], [5.04, 6.19, 45.32], [2.15, 6.19, 44.24], [5.04, 6.19, 42.18], [2.15, 6.19, 41.09], [3.59, 3.69, 40.01], [2.15, 6.19, 37.94], [3.59, 3.69, 36.86], [5.06, 6.2, 35.82], [3.57, 3.8, 33.72], [-3.55, 6.21, 32.71], [2.16, 6.23, 30.89], [2.16, 1.2, 50.53], [-0.73, 6.19, 49.59], [5.04, 1.2, 48.45], [-0.74, 6.19, 46.41], [5.04, 1.19, 45.32], [2.15, 1.19, 44.24], [5.04, 1.19, 42.18], [2.15, 1.19, 41.09], [-0.73, 6.19, 40.01], [2.15, 1.19, 37.94], [-0.73, 6.19, 36.86], [5.01, 1.22, 35.81], [-0.63, 6.18, 33.72], [5.0, 1.25, 32.7], [2.15, 1.2, 31.95], [6.48, 3.69, 50.53], [7.93, 1.2, 49.59], [0.72, 3.7, 48.45], [7.92, 1.19, 46.41], [0.71, 3.69, 45.32], [6.48, 3.69, 44.24], [0.71, 3.69, 42.18], [6.48, 3.69, 41.09], [7.92, 1.19, 40.01], [6.48, 3.69, 37.94], [7.92, 1.19, 36.86], [0.7, 3.67, 35.81], [7.86, 1.13, 33.72], [0.69, 3.64, 32.71], [6.48, 3.7, 31.66]], "largest_force_eV_per_A": 0.072}, "notes_on_the_results": {"warnings": ["The slab of CdSe carries a field, by which its levels are put 0.18 eV higher at the interface than in its middle. The values are less sure for that.", "CdSe's bare levels, and so the dipole, are those of its partly filled plane, and may be far from a real surface's. So may the line-up, where the crystals hardly bond."]}, "run_times": ["structure search with the learned potential PET-MAD and D3 (101 atoms): 155 s on 16 vCPUs (AMD EPYC).", "r²SCAN+rVV10 potentials and edges of a bulk crystal in our DFT code, 2 runs (3 to 4 atoms): 5 to 6 s each on 16 vCPUs (AMD EPYC).", "HSE06 band edges of a bulk crystal in our DFT code, 2 runs (3 to 4 atoms): 6 to 26 s each on 16 vCPUs (AMD EPYC, Intel Xeon).", "r²SCAN+rVV10 relaxation of a slab in our DFT code, 5 runs (45 to 101 atoms): 14 to 216 s each on 16 vCPUs (AMD EPYC).", "r²SCAN+rVV10 single point of a slab in our DFT code, 5 runs (45 to 101 atoms): 35 to 628 s each on 16 vCPUs (AMD EPYC, Intel Xeon)."]}